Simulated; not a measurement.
{"material": "I4/mmm BaO₂(001) on Fd-3m ZnGa₂O₄(100)", "family": "junctions of semiconductors and insulators", "design": {"substrate": "ZnGa2O4", "film": "BaO2", "fit": 1}, "method": "One abrupt interface between two stoichiometric slabs in vacuum, at 0 K, with the film strained to the substrate. Indices are on the axes of each space group's standard setting. Each crystal was relaxed beforehand in r²SCAN+rVV10 in VASP. The learned potential PET-MAD ranked its faces and endings, and with D3 chose the arrangement, and but for magnetic metals and some other magnets set the film's thinning and inner displacements and each slab's far face, which DFT holds as they are. r²SCAN+rVV10 in our DFT code (PAW, 480 eV, dipole correction) relaxed up to 6 Å on each side of the interface, and the same atoms of each slab alone, for up to three pairs of endings. The values are those of the pair with the highest work of separation less the cost of its two cuts, which is the potential's. A further search with PET-MAD and D3 then tried ZnGa₂O₄(100) ending in a chessboard of its tetrahedral cations, which needs a doubled cell. Its best pair of endings was relaxed in the same way, with its next if that was within 0.5 J/m², unless the potential put them over 1.5 J/m² behind the first search's best. They're ranked against single points of the first search's leading pair on that build, whose relaxed bare film they use where they share it. In that ranking the cuts' costs are from the bare slabs' DFT energies, with the potential's allowance for one face of a slab having relaxed more than the other. Any lead of under 0.4 J/m² then counts as a tie. Band edges are those of the unstrained bulk crystals in HSE06, plus any spin–orbit shift, lined up by the atoms' potentials in each slab's middle, and followed to the interface along any field there. The spin–orbit shifts of ZnGa₂O₄ and BaO₂ are from r²SCAN in VASP. For ZnGa₂O₄, VASP's first run ended with a residual of over 0.02 in its density, so the shifts are a second's, which left the kinetic energy's density unmixed.", "check_against_measurements": {"summary": "The valence offsets were compared with published measurements on 103 pairs, whatever face was measured, and the conduction offsets on 40, many of them derived from measured gaps. They were 0.91 and 0.93 eV off (root mean square). Half of the valence offsets were within 0.38 eV, but 19 missed by over 1 eV, and the worst by 3.9 eV. Sorted afterwards, those with a face that is said to be made neutral by a partly filled plane, or with a warning of a field, did no better than predicting no change, and those with a gap of over 6 eV were about 1.2 eV off. The work and the dipole are unchecked. About a fifth of the library was added after this comparison: most of its magnets, ordered alloys and semimetals, every crystal of over 24 atoms, and those with Pr, Nd or a noble gas.", "properties": {"valence offset": {"bar": "missed, with a mean error in a change of 0.92 eV, against a bar of 0.35 and 1.76 for predicting no change", "least_change_taken_as_resolved": "0.95 eV"}, "conduction offset": {"bar": "missed, with a mean error in a change of 0.70 eV, against a bar of 0.35 and 1.42 for predicting no change", "least_change_taken_as_resolved": "0.95 eV"}}}, "known_limit": "Our DFT code often warns that a k-mesh, which is shifted off Γ, lacks the crystal's symmetry. For 107 bulk crystals with that warning, the HSE06 gaps were within 0.1 eV of VASP's. Its effect on the slabs is untested.", "warnings": ["Nothing tests how far the two crystals would react in time, or whether this interface could be grown. Other faces, endings or oxygen contents can give very different values."], "caution": "Some of these results are doubtful; see the notes after them.", "substrate": {"formula": "ZnGa2O4", "space_group": "Fd-3m", "lattice_lengths_A": [8.322, 8.322, 8.322], "face": "(100)", "cells_in_the_ending": 2, "outer_planes_before_relaxing": "Zn, Ga₄O₈ at 1.0 Å, Zn₂ at 2.1 Å", "on_the_relaxed_bare_face": "each element's outermost atom lies at a depth of 0.0 Å for Zn, 0.3 Å for O and 0.5 Å for Ga", "hse06_gap_eV": 4.41, "r2scan_rvv10_gap_without_spin_orbit_coupling_eV": 3.21, "spin_orbit_coupling_included": true, "bare_ionisation_energy_eV": 7.66, "bare_electron_affinity_eV": 3.24}, "film": {"formula": "BaO2", "space_group": "I4/mmm", "lattice_lengths_A": [3.79, 3.79, 6.813], "face": "(001)", "cells_in_the_ending": 1, "outer_planes_before_relaxing": "O, Ba at 0.7 Å, O at 1.5 Å", "on_the_relaxed_bare_face": "each element's outermost atom lies at a depth of 0.0 Å for O and 0.8 Å for Ba", "note": "The lattice lengths are the unstrained crystal's, and the bare levels the strained film's.", "hse06_gap_eV": 3.86, "r2scan_rvv10_gap_without_spin_orbit_coupling_eV": 2.68, "spin_orbit_coupling_included": true, "bare_ionisation_energy_eV": 5.46, "bare_electron_affinity_eV": 1.6}, "fit": "5 cells of BaO₂(001) on 2 of ZnGa₂O₄(100), with [2-10] along [001], in 69.3 Å² and 216 atoms; the film is strained by −1.8% and −1.8% in the plane and +1.1% along its normal", "values": {"valence_offset_eV": 1.31, "conduction_offset_eV": 0.75, "work_of_separation_J_per_m2": 0.84, "shortest_distance_across_A": 1.89, "interface_dipole_eV": -0.89, "alignment": "staggered (type II), with the lower conduction edge in ZnGa₂O₄ and the higher valence edge in BaO₂"}, "standard_errors": {}, "definitions": {"valence_offset_eV": "The film's valence edge less the substrate's.", "conduction_offset_eV": "The film's conduction edge less the substrate's.", "work_of_separation_J_per_m2": "The energy to part the interface into two relaxed slabs, with the film still strained.", "shortest_distance_across_A": "The shortest distance between an atom of the substrate and one of the film.", "interface_dipole_eV": "How far joining raises the film's levels against the substrate's, from where a common vacuum level puts them."}, "search": ["the learned potential PET-MAD, with D3's dispersion, relaxed 30 placings of 2 pairs of endings in its first search and 32 more in its further one, and has a work of separation of 0.79 J/m² for the reported placing", "ZnGa₂O₄(100) is made neutral by a partly filled outer plane, and ends, before relaxing and in 2 cells of its face, in Zn, Ga₄O₈ at 1.0 Å, Zn₂ at 2.1 Å", "BaO₂ ends, before relaxing and in one cell of its face, in O, Ba at 0.7 Å, O at 1.5 Å"], "other_endings": ["in the same functional, on the earlier build, with ZnGa₂O₄ ending in GaO₂, Zn at 1.1 Å, Ga₂O₄ at 2.2 Å (the cut goes through a plane of Ga₂O₄, and leaves it partly filled, with GaO₂) (in 1 cell of its face), which ranks 0.70 J/m² behind: valence offset +1.92 eV, conduction offset +1.36 eV, dipole −1.80 eV and work of separation 0.81 J/m², with a bare ionisation energy of 9.21 eV for ZnGa₂O₄ and O–Ga nearest across (its joined cell's furthest atom, of O, moved 2.79 Å; less sure, for a rearranged joined cell and a rearranged bare slab)", "in the same functional, on the earlier build, with ZnGa₂O₄ ending in GaO₂, Zn at 1.1 Å, Ga₂O₄ at 2.2 Å (the cut goes through a plane of Ga₂O₄, and leaves it partly filled, with GaO₂) (in 1 cell of its face), in a second arrangement of those planes, which ranks 0.71 J/m² behind: valence offset +1.89 eV, conduction offset +1.33 eV, dipole −1.82 eV and work of separation 0.81 J/m², with a bare ionisation energy of 9.20 eV for ZnGa₂O₄ and O–Ga nearest across (its joined cell's furthest atom, of O, moved 2.86 Å; less sure, for a rearranged joined cell and a rearranged bare slab)"], "bonding": "shortest distance across 1.89 Å (O–Zn, the film's atom first); contacts within 1.17 times their covalent radii and 0.7 Å of both atoms' shortest: O–Zn 1.4 per nm² at 1.89 Å, O–Ga 1.4 per nm² at 1.99 Å, Ba–O 5.8 per nm² at 2.63–3.23 Å, Ba–Ga 2.9 per nm² at 3.72–3.85 Å", "structure": {"cell_A": [[5.885, 5.885, 0.0], [-5.885, 5.885, 0.0], [0.0, 0.0, 51.84]], "symbols": "Zn O O O O Ga Ga Ga Ga O O O O Zn Zn O O O O Ga Ga Ga Ga O O O O Zn Zn O O O O Ga Ga Ga Ga O O O O Zn Zn O O O O Ga Ga Ga Ga O O O O Zn Zn O O O O Ga Ga Ga Ga O O O O Zn Zn O O O O Ga Ga Ga Ga O O O O Zn Zn O O O O Ga Ga Ga Ga O O O O Zn Zn O O O O Ga Ga Ga Ga O O O O Zn Zn O O O O Ga Ga Ga Ga O O O O Zn O Ba O O Ba O O Ba O O Ba O O Ba O O Ba O O Ba O O Ba O O Ba O O Ba O O Ba O O Ba O O Ba O O Ba O O Ba O O Ba O O Ba O O Ba O O Ba O O Ba O O Ba O O Ba O O Ba O O Ba O O Ba O O Ba O O Ba O O Ba O O Ba O O Ba O", "substrate_atoms": 126, "positions_from_the_learned_potential_A": [[-0.0, 5.88, 6.74], [-2.87, 4.22, 7.05], [-2.87, 7.55, 7.05], [2.87, 4.22, 7.05], [2.87, 7.55, 7.05], [1.55, 2.85, 7.29], [-1.55, 2.85, 7.29], [1.55, 8.92, 7.29], [-1.55, 8.92, 7.29], [0.0, 7.61, 7.11], [-0.0, 4.16, 7.1], [0.0, 1.7, 7.28], [-0.0, 10.07, 7.28], [-2.98, 5.88, 8.05], [2.98, 5.88, 8.05], [-1.33, 2.96, 9.22], [1.33, 8.81, 9.22], [-1.33, 8.81, 9.23], [1.32, 2.96, 9.22], [0.0, 4.38, 9.31], [-0.0, 1.44, 9.21], [0.0, 10.33, 9.21], [0.0, 7.38, 9.31], [-4.53, 5.88, 9.32], [-1.31, 5.88, 9.28], [1.31, 5.88, 9.28], [4.53, 5.88, 9.32], [2.94, 8.83, 10.32], [-2.94, 8.83, 10.32], [0.0, 7.2, 11.25], [-0.0, 10.44, 11.22], [0.0, 1.33, 11.22], [0.0, 4.57, 11.25], [4.42, 5.88, 11.31], [1.48, 5.88, 11.32], [-1.48, 5.88, 11.32], [-4.42, 5.88, 11.31], [-2.94, 4.56, 11.42], [2.94, 7.21, 11.42], [2.94, 4.56, 11.42], [-2.94, 7.21, 11.42], [0.0, 8.83, 12.36], [0.0, 2.94, 12.36], [1.61, 5.88, 13.3], [-1.61, 5.88, 13.3], [-4.28, 5.88, 13.3], [4.28, 5.88, 13.3], [2.94, 7.36, 13.4], [2.94, 4.41, 13.4], [-2.94, 7.36, 13.4], [-2.94, 4.41, 13.4], [-1.61, 8.83, 13.49], [1.61, 8.83, 13.49], [-1.61, 2.94, 13.49], [1.61, 2.94, 13.49], [0.0, 5.88, 14.44], [0.0, 0.0, 14.44], [-2.94, 4.28, 15.38], [-2.94, 7.49, 15.38], [2.94, 4.28, 15.38], [2.94, 7.49, 15.38], [1.47, 2.94, 15.48], [-1.47, 2.94, 15.48], [1.47, 8.83, 15.48], [-1.47, 8.83, 15.48], [-0.0, 7.49, 15.57], [0.0, 4.28, 15.57], [0.0, 1.61, 15.57], [0.0, 10.16, 15.57], [-2.94, 5.88, 16.52], [2.94, 5.88, 16.52], [-1.34, 2.94, 17.46], [1.34, 8.83, 17.46], [-1.34, 8.83, 17.46], [1.34, 2.94, 17.46], [0.0, 4.41, 17.56], [0.0, 1.47, 17.56], [0.0, 10.3, 17.56], [0.0, 7.36, 17.56], [-4.55, 5.88, 17.65], [-1.34, 5.88, 17.65], [1.34, 5.88, 17.65], [4.55, 5.88, 17.65], [-2.94, 2.94, 18.6], [2.94, 2.94, 18.6], [-0.0, 7.22, 19.54], [0.0, 10.44, 19.54], [-0.0, 1.32, 19.53], [-0.0, 4.56, 19.53], [4.41, 5.88, 19.64], [1.48, 5.88, 19.63], [-1.47, 5.89, 19.63], [-4.42, 5.89, 19.63], [-2.95, 4.56, 19.71], [2.94, 7.21, 19.73], [2.95, 4.55, 19.75], [-2.93, 7.22, 19.73], [-0.03, 8.83, 20.65], [0.0, 2.94, 20.6], [1.6, 5.88, 21.63], [-1.61, 5.89, 21.65], [-4.28, 5.89, 21.64], [4.3, 5.88, 21.65], [2.93, 7.33, 21.71], [2.97, 4.42, 21.74], [-2.92, 7.38, 21.68], [-2.97, 4.41, 21.66], [-1.58, 8.82, 21.85], [1.59, 8.83, 21.77], [-1.64, 2.95, 21.68], [1.62, 2.94, 21.71], [0.02, 5.9, 22.83], [0.02, 11.73, 22.84], [-2.96, 4.22, 23.71], [-3.0, 7.55, 23.71], [2.88, 4.21, 23.69], [2.97, 7.57, 23.71], [1.35, 3.01, 23.61], [-1.41, 2.91, 23.58], [1.4, 8.77, 23.71], [-1.42, 8.85, 23.87], [0.0, 7.5, 23.99], [-0.08, 4.24, 23.88], [0.01, 1.66, 23.84], [0.05, 10.14, 24.07], [-2.87, 5.91, 24.51], [2.14, 2.19, 45.1], [0.96, 4.55, 44.34], [-0.22, 6.9, 43.6], [0.96, 4.56, 41.67], [-0.22, 6.91, 40.92], [0.96, 4.56, 40.19], [2.14, 2.2, 38.24], [0.96, 4.56, 37.49], [-0.21, 6.91, 36.75], [0.96, 4.56, 34.79], [-0.21, 6.91, 34.05], [0.96, 4.56, 33.3], [2.14, 2.2, 31.35], [0.98, 4.6, 30.56], [-0.28, 6.96, 29.86], [0.91, 4.63, 27.97], [-0.11, 6.88, 26.92], [1.01, 4.57, 26.5], [-0.22, 6.9, 45.1], [-1.4, 9.25, 44.34], [3.31, 5.73, 43.6], [-1.39, 9.27, 41.67], [3.31, 5.73, 40.92], [-1.39, 9.26, 40.19], [-0.21, 6.91, 38.24], [-1.39, 9.26, 37.49], [3.32, 5.73, 36.75], [-1.39, 9.26, 34.79], [3.32, 5.73, 34.05], [-1.39, 9.26, 33.3], [-0.21, 6.91, 31.35], [-1.39, 9.28, 30.68], [3.35, 5.68, 29.86], [-1.4, 9.39, 26.96], [3.39, 5.79, 25.7], [-1.87, 8.61, 25.81], [0.96, 10.43, 45.1], [-0.22, 1.01, 44.34], [-1.4, 3.37, 43.6], [-0.22, 1.03, 41.67], [-1.39, 3.38, 40.92], [-0.21, 1.02, 40.19], [0.96, 10.44, 38.24], [-0.21, 1.02, 37.49], [-1.39, 3.38, 36.75], [-0.21, 1.02, 34.79], [-1.39, 3.38, 34.05], [-0.21, 1.02, 33.3], [0.96, 10.44, 31.35], [-0.24, 1.0, 30.58], [-1.39, 3.39, 29.87], [-0.24, 0.95, 27.96], [-1.36, 3.27, 27.3], [-0.12, 1.08, 26.49], [-1.39, 3.37, 45.1], [-2.57, 5.72, 44.34], [2.13, 2.19, 43.6], [-2.57, 5.73, 41.67], [2.14, 2.2, 40.92], [-2.57, 5.73, 40.19], [-1.39, 3.38, 38.24], [-2.57, 5.73, 37.49], [2.14, 2.2, 36.75], [-2.57, 5.73, 34.79], [2.14, 2.2, 34.05], [-2.57, 5.73, 33.3], [-1.39, 3.38, 31.35], [-2.57, 5.72, 30.62], [2.18, 2.19, 29.88], [-2.55, 5.88, 27.7], [2.05, 2.35, 27.36], [-2.49, 5.38, 26.3], [3.31, 5.72, 45.1], [2.14, 8.08, 44.34], [0.96, 10.43, 43.6], [2.14, 8.09, 41.67], [0.96, 10.44, 40.92], [2.14, 8.09, 40.19], [3.32, 5.73, 38.24], [2.14, 8.09, 37.49], [0.96, 10.44, 36.75], [2.14, 8.09, 34.79], [0.96, 10.44, 34.05], [2.14, 8.09, 33.3], [3.32, 5.73, 31.35], [2.14, 8.03, 30.51], [0.96, 10.42, 29.86], [2.05, 8.2, 27.82], [0.94, 10.51, 27.13], [2.19, 8.15, 26.34]], "relaxed_positions_A": [[-0.0, 5.88, 6.74], [-2.87, 4.22, 7.05], [-2.87, 7.55, 7.05], [2.87, 4.22, 7.05], [2.87, 7.55, 7.05], [1.55, 2.85, 7.29], [-1.55, 2.85, 7.29], [1.55, 8.92, 7.29], [-1.55, 8.92, 7.29], [0.0, 7.61, 7.11], [-0.0, 4.16, 7.1], [0.0, 1.7, 7.28], [-0.0, 10.07, 7.28], [-2.98, 5.88, 8.05], [2.98, 5.88, 8.05], [-1.33, 2.96, 9.22], [1.33, 8.81, 9.22], [-1.33, 8.81, 9.23], [1.32, 2.96, 9.22], [0.0, 4.38, 9.31], [-0.0, 1.44, 9.21], [0.0, 10.33, 9.21], [0.0, 7.38, 9.31], [-4.53, 5.88, 9.32], [-1.31, 5.88, 9.28], [1.31, 5.88, 9.28], [4.53, 5.88, 9.32], [2.94, 8.83, 10.32], [-2.94, 8.83, 10.32], [0.0, 7.2, 11.25], [-0.0, 10.44, 11.22], [0.0, 1.33, 11.22], [0.0, 4.57, 11.25], [4.42, 5.88, 11.31], [1.48, 5.88, 11.32], [-1.48, 5.88, 11.32], [-4.42, 5.88, 11.31], [-2.94, 4.56, 11.42], [2.94, 7.21, 11.42], [2.94, 4.56, 11.42], [-2.94, 7.21, 11.42], [0.0, 8.83, 12.36], [0.0, 2.94, 12.36], [1.61, 5.88, 13.3], [-1.61, 5.88, 13.3], [-4.28, 5.88, 13.3], [4.28, 5.88, 13.3], [2.94, 7.36, 13.4], [2.94, 4.41, 13.4], [-2.94, 7.36, 13.4], [-2.94, 4.41, 13.4], [-1.61, 8.83, 13.49], [1.61, 8.83, 13.49], [-1.61, 2.94, 13.49], [1.61, 2.94, 13.49], [0.0, 5.88, 14.44], [0.0, 0.0, 14.44], [-2.94, 4.28, 15.38], [-2.94, 7.49, 15.38], [2.94, 4.28, 15.38], [2.94, 7.49, 15.38], [1.47, 2.94, 15.48], [-1.47, 2.94, 15.48], [1.47, 8.83, 15.48], [-1.47, 8.83, 15.48], [0.0, 7.49, 15.57], [0.0, 4.28, 15.57], [0.0, 1.61, 15.57], [0.0, 10.16, 15.57], [-2.94, 5.88, 16.52], [2.94, 5.88, 16.52], [-1.34, 2.94, 17.46], [1.34, 8.83, 17.46], [-1.34, 8.83, 17.46], [1.34, 2.94, 17.46], [0.0, 4.41, 17.56], [0.0, 1.47, 17.56], [0.0, 10.3, 17.56], [0.0, 7.36, 17.56], [-4.55, 5.88, 17.65], [-1.34, 5.88, 17.65], [1.34, 5.88, 17.65], [4.55, 5.88, 17.65], [-2.94, 2.94, 18.6], [2.94, 2.94, 18.6], [-0.0, 7.22, 19.54], [0.0, 10.43, 19.54], [0.0, 1.33, 19.53], [0.0, 4.56, 19.53], [4.41, 5.88, 19.64], [1.48, 5.88, 19.64], [-1.47, 5.89, 19.64], [-4.42, 5.89, 19.63], [-2.95, 4.56, 19.71], [2.94, 7.21, 19.73], [2.96, 4.55, 19.74], [-2.93, 7.22, 19.72], [-0.02, 8.83, 20.66], [0.0, 2.94, 20.61], [1.6, 5.89, 21.63], [-1.61, 5.89, 21.64], [-4.28, 5.88, 21.63], [4.3, 5.89, 21.65], [2.93, 7.33, 21.72], [2.98, 4.43, 21.74], [-2.92, 7.38, 21.68], [-2.97, 4.41, 21.67], [-1.58, 8.83, 21.84], [1.59, 8.83, 21.78], [-1.64, 2.95, 21.68], [1.62, 2.95, 21.7], [0.02, 5.91, 22.82], [0.02, 11.73, 22.85], [-2.94, 4.23, 23.7], [-3.0, 7.54, 23.68], [2.89, 4.22, 23.69], [2.98, 7.57, 23.7], [1.36, 3.01, 23.61], [-1.4, 2.91, 23.58], [1.42, 8.77, 23.73], [-1.42, 8.86, 23.87], [0.0, 7.5, 23.97], [-0.08, 4.24, 23.84], [0.02, 1.67, 23.83], [0.06, 10.13, 24.06], [-2.85, 5.92, 24.51], [2.12, 2.18, 45.07], [0.94, 4.53, 44.31], [-0.24, 6.89, 43.57], [0.94, 4.54, 41.64], [-0.23, 6.89, 40.9], [0.95, 4.54, 40.16], [2.12, 2.19, 38.21], [0.95, 4.54, 37.46], [-0.23, 6.89, 36.72], [0.95, 4.54, 34.76], [-0.23, 6.89, 34.02], [0.95, 4.54, 33.27], [2.12, 2.19, 31.32], [0.97, 4.58, 30.54], [-0.29, 6.94, 29.82], [0.93, 4.62, 27.9], [-0.12, 6.86, 26.92], [0.95, 4.52, 26.41], [-0.23, 6.89, 45.07], [-1.41, 9.24, 44.31], [3.29, 5.71, 43.57], [-1.41, 9.25, 41.64], [3.3, 5.71, 40.9], [-1.41, 9.25, 40.16], [-0.23, 6.89, 38.21], [-1.41, 9.25, 37.46], [3.3, 5.72, 36.72], [-1.41, 9.25, 34.76], [3.3, 5.72, 34.02], [-1.41, 9.25, 33.27], [-0.23, 6.89, 31.32], [-1.41, 9.27, 30.66], [3.33, 5.67, 29.83], [-1.41, 9.36, 26.96], [3.35, 5.77, 25.77], [-1.88, 8.59, 25.79], [0.94, 10.42, 45.07], [-0.24, 1.0, 44.31], [-1.41, 3.36, 43.57], [-0.23, 1.01, 41.64], [-1.41, 3.36, 40.9], [-0.23, 1.01, 40.16], [0.95, 10.42, 38.21], [-0.23, 1.01, 37.46], [-1.41, 3.36, 36.72], [-0.23, 1.01, 34.76], [-1.41, 3.36, 34.02], [-0.23, 1.01, 33.27], [0.95, 10.42, 31.32], [-0.26, 0.99, 30.56], [-1.41, 3.38, 29.84], [-0.29, 0.93, 27.92], [-1.37, 3.26, 27.28], [-0.15, 1.06, 26.44], [-1.41, 3.35, 45.07], [-2.59, 5.71, 44.31], [2.12, 2.18, 43.57], [-2.59, 5.72, 41.64], [2.12, 2.18, 40.9], [-2.59, 5.72, 40.16], [-1.41, 3.36, 38.21], [-2.59, 5.72, 37.46], [2.12, 2.19, 36.72], [-2.59, 5.72, 34.76], [2.12, 2.19, 34.02], [-2.59, 5.72, 33.27], [-1.41, 3.36, 31.32], [-2.58, 5.7, 30.6], [2.16, 2.18, 29.85], [-2.55, 5.88, 27.68], [2.02, 2.32, 27.33], [-2.55, 5.35, 26.3], [3.3, 5.71, 45.07], [2.12, 8.06, 44.31], [0.94, 10.42, 43.57], [2.12, 8.07, 41.64], [0.94, 10.42, 40.9], [2.12, 8.07, 40.16], [3.3, 5.72, 38.21], [2.12, 8.07, 37.46], [0.95, 10.42, 36.72], [2.12, 8.07, 34.76], [0.95, 10.42, 34.02], [2.12, 8.07, 33.27], [3.3, 5.72, 31.32], [2.13, 8.02, 30.49], [0.95, 10.4, 29.83], [2.04, 8.19, 27.75], [0.91, 10.49, 27.15], [2.17, 8.16, 26.26]], "largest_force_eV_per_A": 0.064}, "notes_on_the_results": {"warnings": ["ZnGa₂O₄'s bare levels, and so the dipole, are those of its partly filled plane, and may be far from a real surface's. So may the line-up, where the crystals hardly bond.", "The joined cell has rearranged, moving an atom of Ba in BaO₂ by 1.4 Å, and another search could end elsewhere.", "The comparison with measurements was made on an earlier build than this pair's runs, and wasn't repeated on theirs."]}, "run_times": ["structure search with the learned potential PET-MAD and D3 (216 atoms): 892 s on 16 vCPUs (AMD EPYC).", "r²SCAN+rVV10 potentials and edges of a bulk crystal in our DFT code, 2 runs (3 to 14 atoms): 4 s each on 16 vCPUs (AMD EPYC, Intel Xeon).", "HSE06 band edges of a bulk crystal in our DFT code, 2 runs (3 to 14 atoms): 8 to 18 s each on 16 vCPUs (AMD EPYC, Intel Xeon).", "r²SCAN+rVV10 relaxation of a slab in our DFT code, 5 runs (90 to 216 atoms): 42 to 1,604 s each on 16 vCPUs (AMD EPYC, Intel Xeon).", "r²SCAN+rVV10 single point of a slab in our DFT code, 2 runs (216 atoms): 250 to 322 s each on 60 vCPUs (AMD EPYC).", "r²SCAN+rVV10 single point of a slab in our DFT code, 3 runs (90 to 126 atoms): 37 to 168 s each on 16 vCPUs (AMD EPYC).", "structure search with the learned potential PET-MAD and D3 (216 atoms): 676 s on 16 vCPUs (Intel Xeon).", "r²SCAN+rVV10 single point of a slab in our DFT code, 2 runs (216 atoms): 197 to 259 s each on 32 vCPUs (AMD EPYC, Intel Xeon).", "r²SCAN+rVV10 single point of a slab in our DFT code, 3 runs (90 to 126 atoms): 50 to 303 s each on 16 vCPUs (Intel Xeon).", "potentials and band edges of a bulk crystal in our DFT code, in r²SCAN+rVV10, 2 runs (3 to 14 atoms): 5 to 8 s each on 16 vCPUs (Intel Xeon).", "r²SCAN+rVV10 relaxation of a slab in our DFT code (216 atoms): 293 s on 32 vCPUs (AMD EPYC).", "r²SCAN+rVV10 relaxation of a slab in our DFT code (126 atoms): 57 s on 16 vCPUs (Intel Xeon).", "energies of bare slabs, with their faces cut and relaxed, in the learned potential PET-MAD with D3 (126 atoms): 111 s on 4 vCPUs (AMD EPYC).", "HSE06 band edges of ZnGa₂O₄, at listed points and over the zone, in our DFT code (14 atoms): 19 s on 16 vCPUs (AMD EPYC).", "HSE06 band edges of BaO₂, at listed points and over the zone, in our DFT code (3 atoms): 9 s on 16 vCPUs (AMD EPYC)."]}